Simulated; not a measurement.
{"property": "nucleation of a metal on a surface: a small cluster, flat against heaped", "metal": "Co", "atoms": 5, "substrate": "bare hexagonal La₂O₃(0001)", "series": ["Co clusters on bare hexagonal La₂O₃(0001), by the number of atoms", "Clusters of 5 atoms on bare hexagonal La₂O₃(0001), by the metal", "Clusters of 5 Co atoms, by the substrate"], "slab": "The slab was cut from the bulk crystal, with 2 layers of five planes, of which the lowest is held. Its back is bare and relaxed. Its cell has 90 atoms.", "method": "Plane-wave PAW DFT, with a dipole correction, a 2×2 k-mesh and 0.03 eV of Gaussian smearing, from which the energies are extrapolated to none. r²SCAN+rVV10 (cutoff 570 eV) chose the structures. PBEsol (510 eV) and rev-vdW-DF2 (510 eV) relaxed those again wherever they give a value, with no wider search. All are on r²SCAN+rVV10's lattice. In the DFT code each final energy had a search for lower electronic states with collinear spins, which doesn't try every magnetic order. There is no spin–orbit, zero-point or thermal term, and no vibrations were calculated. The free atom is in each method's lowest state, which needn't be the real atom's.", "search": "The learned potentials PET-MAD-S v1.6.0 and PET-OMat-S v1.0.0 (with D3) and a third one relaxed 470 random, grown and altered starts, and any that split or came within 4.3 Å of its periodic image was dropped. r²SCAN+rVV10 at 450 eV on a 1×1 k-mesh shifted off Γ began to relax 22 of their low structures, and went on with 8, of which 3 had the full settings. A potential also chose some of the relaxations' steps, but every structure here ends on DFT's own forces (at most 0.06 eV/Å, or 0.08 in the other relaxed methods).", "definitions": "A cluster is heaped if an atom sits on top of others, or stands over 1.2 Å above one and clearly further from the slab, so an upright one counts. Any other is called flat, and can be tilted, puckered or even three-dimensional. Either may be a saddle. One under which a bond of the slab has parted counts apart, as reacted. Reactions, alloying and defects weren't searched for. But for their difference, the energies are of the lower of flat and heaped, and a positive binding is a gain.", "known_errors": "This method missed our own marks against measurements. In r²SCAN+rVV10, dimers' binding on metals had a median error of 47% (0.09 eV; always guessing the measured median gives 34%), too strong in 6 of 14, with the right sign in 10 of 11 changes over 0.1 eV. Lone atoms' binding, nearly all on metals, had a median error of 26% (0.53 eV; always guessing the measured median gives 15%), too strong in 21 of 26, with the right sign in 48 of 62 changes over 0.1 eV. Whether the flat cluster of six is the lower gave the observed wetting in 50 of 59 pairs, and wrongly said 'wets' in 9 and 'does not wet' in 0, while guessing that metals alone are wetted gets 50. No nitride, silica or passivated face was among these. A search of twice the effort from another seed, on 25 random pairs of this sort, ended over 0.1 eV lower for 8 of 129 structures and as much higher for 1 (by at most 1.2 eV, or 11% of that one's binding against free atoms). It found 6 forms that the first hadn't, and missed 3. With a denser mesh (and a metal one layer thicker) or a wider sheet, the binding per atom of 12 clusters of four against free atoms moved by at most 0.09 eV (2%). Heaped less flat moved by at most 0.11 eV (10% of its mean size), but for one case whose new search missed the lowest heap, by 2.0 eV.", "doubts": ["Some of these results are doubtful; see the notes after them."], "energies_eV": {"heaped less flat, for the whole cluster (positive if flat is lower)": {"r²SCAN+rVV10": -0.3, "PBEsol": -0.3, "rev-vdW-DF2": -0.5}, "binding per atom, against lone adatoms": {"r²SCAN+rVV10": 1.32, "PBEsol": 2.18, "rev-vdW-DF2": 1.86}, "binding of the last atom, against a lone adatom": {"r²SCAN+rVV10": 1.75, "PBEsol": 2.52, "rev-vdW-DF2": 2.09}, "energy per atom over the bulk metal": {"r²SCAN+rVV10": 1.81, "PBEsol": 1.92, "rev-vdW-DF2": 1.82}, "binding per atom, against free atoms": {"r²SCAN+rVV10": 3.08, "PBEsol": 3.9, "rev-vdW-DF2": 3.35}, "binding against two clusters, of 3 and 2 atoms": {"r²SCAN+rVV10": 1.9, "PBEsol": 2.53, "rev-vdW-DF2": 2.24}}, "agreement_on_the_sign": {"heaped less flat, for the whole cluster (positive if flat is lower)": "all 3 methods agree", "binding per atom, against lone adatoms": "all 3 methods agree"}, "structures_in_r²SCAN+rVV10": {"surface_cell_ang": [[11.79, 0.0], [-5.89, 10.21]], "flat": {"shape": "planar", "raised_atoms": 0, "distances_between_neighbours_ang": [2.24, 2.25, 2.27, 2.32, 2.58, 2.59, 2.76], "each_atom's_nearest_in_the_slab_ang": ["O 1.93", "O 2.96, La 3.21", "O 1.91", "O 1.88", "O 1.86"], "heights_over_the_clean_slab's_highest_atom_but_H_ang": [1.6, 1.88, 1.69, 1.64, 1.55], "largest_move_of_a_slab_atom_but_H_ang": 1.02, "bader_charge_e": 0.3, "atoms'_Hirshfeld_moments_muB": [1.8, 2.0, 1.9, 1.8, 1.8], "moment_of_the_cell_muB": 9.0, "highest_filled_and_lowest_empty_level_on_the_mesh_from_the_vacuum_eV": [-3.79, -2.99], "binding_within_the_cluster_lifted_off_and_frozen_eV": 9.24, "binding_of_that_frozen_cluster_to_the_slab_eV": 5.87, "distance_to_its_periodic_image_ang": 6.6, "atoms_from_its_middle_ang": ["Co 0.65 2.60 -0.07", "Co -0.59 0.35 0.21", "Co -2.00 -1.82 0.02", "Co 1.69 0.61 -0.03", "Co 0.24 -1.74 -0.12"], "nearest_slab_atoms_ang": ["O 1.07 -2.80 -1.41", "O 3.01 0.55 -1.38", "O -3.04 -2.76 -1.27", "O 0.88 4.07 -1.29", "La 0.94 -0.47 -2.49", "La -3.06 -0.51 -2.32", "La -1.06 2.99 -2.34", "O -1.09 0.68 -2.69", "La 2.89 2.87 -2.16", "La -1.02 -3.87 -2.17"]}, "heaped": {"shape": "three-dimensional", "raised_atoms": 1, "distances_between_neighbours_ang": [2.23, 2.23, 2.27, 2.3, 2.39, 2.39, 2.47, 2.51, 3.0], "each_atom's_nearest_in_the_slab_ang": ["O 1.90", "O 1.88", "O 1.86", "O 2.00", "O 4.08"], "heights_over_the_clean_slab's_highest_atom_but_H_ang": [1.78, 1.5, 1.53, 1.69, 3.39], "largest_move_of_a_slab_atom_but_H_ang": 0.34, "bader_charge_e": 0.31, "atoms'_Hirshfeld_moments_muB": [2.0, 1.6, 1.7, 1.9, 2.0], "moment_of_the_cell_muB": 9.0, "highest_filled_and_lowest_empty_level_on_the_mesh_from_the_vacuum_eV": [-3.39, -2.55], "binding_within_the_cluster_lifted_off_and_frozen_eV": 10.03, "binding_of_that_frozen_cluster_to_the_slab_eV": 5.38, "distance_to_its_periodic_image_ang": 8.3, "atoms_from_its_middle_ang": ["Co 0.02 -2.08 -0.20", "Co -1.11 0.14 -0.48", "Co 1.16 0.10 -0.44", "Co -0.05 2.16 -0.29", "Co -0.02 -0.32 1.41"], "nearest_slab_atoms_ang": ["O 2.16 0.14 -2.01", "O -2.11 0.13 -2.07", "O 0.00 -3.29 -1.68", "O 0.01 3.62 -1.66", "La 0.00 -0.98 -2.83", "La -1.96 2.45 -2.54", "La 1.95 2.44 -2.53"]}}, "lone_adatom": {"binding_against_the_free_atom_eV": {"r²SCAN+rVV10": 1.77, "PBEsol": 1.73, "rev-vdW-DF2": 1.5}, "in_r²SCAN+rVV10": {"each_atom's_nearest_in_the_slab_ang": ["O 1.84"], "heights_over_the_clean_slab's_highest_atom_but_H_ang": [1.91], "largest_move_of_a_slab_atom_but_H_ang": 0.07, "bader_charge_e": -0.04, "atoms'_Hirshfeld_moments_muB": [2.8], "moment_of_the_cell_muB": 3.0, "highest_filled_and_lowest_empty_level_on_the_mesh_from_the_vacuum_eV": [-4.06, -2.19]}}, "free_atom's_unpaired_electrons": {"r²SCAN+rVV10": 3.0, "PBEsol": 3.0, "rev-vdW-DF2": 3.0, "HSE06+D3(BJ)": 3.0}, "bulk_metal_cohesive_energy_eV": {"r²SCAN+rVV10": 4.89, "PBEsol": 5.82, "rev-vdW-DF2": 5.17}, "fcc_Co_over_the_hcp_that_is_the_reference_eV": {"r²SCAN+rVV10": -0.04, "PBEsol": 0.02, "rev-vdW-DF2": 0.02}, "clean_slab_in_r²SCAN+rVV10": {"band_edges_from_the_vacuum_on_a_3x3_mesh_through_Gamma_eV": [-5.77, -1.35]}, "other_runs": "Those of the lone adatom, the clean slab and the other references are in this pair's record of two atoms, and each smaller cluster's in its own.", "notes_on_the_results": {"doubts": ["The program questioned the state or energy of the flat cluster of 4 in HSE06+D3(BJ) (dispersion_reference_change)."]}, "run_times": ["relaxations with a learned potential, and not DFT, 5 runs (95 atoms): 1 to 16 s each on one shared H100.", "search for a cluster's structures on the learned potential PET-MAD-S v1.6.0 (95 atoms): 529 s on 8 vCPUs (AMD EPYC).", "search for a cluster's structures on the learned potential PET-OMat-S v1.0.0 (95 atoms): 298 s on 8 vCPUs (Intel Xeon).", "r²SCAN+rVV10 points of a first look at a cluster, in the DFT code, 11 runs (95 atoms): 241 to 821 s each on 8 vCPUs (AMD EPYC, AMD EPYC 9755, Intel Xeon).", "r²SCAN+rVV10 points of a first look at a cluster (first steps chosen on PET-OMat-S v1.0.0, corrected to them), in the DFT code, 7 runs (95 atoms): 424 to 1,435 s each on 8 vCPUs (Intel Xeon).", "r²SCAN+rVV10 points of a first look at a cluster (first steps chosen on PET-MAD-S v1.6.0, corrected to them), in the DFT code, 4 runs (95 atoms): 286 to 582 s each on 8 vCPUs (AMD EPYC, AMD EPYC 9755, Intel Xeon).", "r²SCAN+rVV10 points that relax a cluster (first steps chosen on PET-OMat-S v1.0.0, corrected to them), in the DFT code, 3 runs (95 atoms): 272 to 864 s each on 8 vCPUs (AMD EPYC, Intel Xeon).", "r²SCAN+rVV10 points that relax a cluster, in the DFT code, 3 runs (95 atoms): 386 to 1,383 s each on 8 vCPUs (Intel Xeon).", "r²SCAN+rVV10 points that relax a cluster (first steps chosen on PET-MAD-S v1.6.0, corrected to them), in the DFT code, 2 runs (95 atoms): 1,411 to 1,680 s each on 8 vCPUs (Intel Xeon).", "r²SCAN+rVV10 points that relax a cluster, with the search for lower states (first steps chosen on PET-OMat-S v1.0.0, corrected to them), in the DFT code (95 atoms): 7,045 s on 16 vCPUs (Intel Xeon).", "r²SCAN+rVV10 points that relax a cluster, with the search for lower states, in the DFT code, 2 runs (95 atoms): 2,746 to 9,372 s each on 16 vCPUs (AMD EPYC, Intel Xeon).", "PBEsol points that relax a cluster, with the search for lower states (first steps chosen on PET-OMat-S v1.0.0, corrected to them), in the DFT code (95 atoms): 1,891 s on 16 vCPUs (AMD EPYC).", "rev-vdW-DF2 points that relax a cluster, with the search for lower states (first steps chosen on PET-OMat-S v1.0.0, corrected to them), in the DFT code (95 atoms): 3,538 s on 16 vCPUs (Intel Xeon).", "r²SCAN+rVV10 single points of a cluster lifted off its slab, with the search for lower states, in the DFT code, 2 runs (5 atoms): 1,643 to 2,114 s each on 8 vCPUs (Intel Xeon).", "PBEsol points that relax a cluster, with the search for lower states, in the DFT code (95 atoms): 1,772 s on 16 vCPUs (AMD EPYC).", "rev-vdW-DF2 points that relax a cluster, with the search for lower states, in the DFT code (95 atoms): 2,352 s on 16 vCPUs (Intel Xeon)."]}